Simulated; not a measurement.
{"formula": "Rb2EuP4O12", "space_group": "I-4", "property": "Bader charges", "method": {"name": "r²SCAN, with Bader's analysis of the density", "program": "our DFT code", "known_error": "In our tests on over 100 crystals, our DFT code's and VASP's mean charges of an element differed by 0.01 e in the median, and by about 0.3 e at most, in perchlorates, where our DFT code's match a calculation with all the electrons."}, "notes": ["Sites are numbered by element in the order of the structure's list, and are given only where an element's atoms differ by 0.05 e or more.", "A Bader charge is not an oxidation state: in a salt it's usually smaller, and in an alloy it also counts how the atoms share the space.", "Our own script averages the atoms' charges, and gives any maximum of the density on a bond between two like atoms of a non-metal or metalloid to those atoms.", "The remaining notes are on the crystal's structure and ground state.", "r²SCAN can make the volume of a compound of divalent Eu 5% too small.", "r²SCAN puts europium's filled 4f states too high, so the real gap may be much wider than r²SCAN's.", "r²SCAN can choose the wrong magnetic order, or give one to a crystal that really has none."], "caution": "The crystal's structure or ground state is in some doubt; see the notes after the results.", "values": {"mean_charges_e": {"Rb": 0.9, "Eu": 1.71, "P": 3.85, "O": -1.57}, "charges_of_unlike_sites_e": {"O1": -1.61, "O2": -1.56, "O3": -1.56}, "mean_basin_volumes_Å3": {"Rb": 24.9, "Eu": 18.4, "P": 3.0, "O": 16.6}}, "structure": {"cell": {"a": 7.593, "c": 10.288}, "sites": [["Rb", "4e", 0, 0, 0.1729], ["Eu", "2c", 0, 0.5, 0.25], ["P", "8g", 0.158, 0.2135, 0.5306], ["O", "8g", 0.0488, 0.8096, 0.5662], ["O", "8g", 0.1237, 0.6861, 0.0462], ["O", "8g", 0.1853, 0.7474, 0.3442]], "relaxed_in": "r²SCAN", "starting_structure": "a guess, made by putting other elements into another crystal's structure, and relaxing or resizing it with learned potentials"}, "ground_state": {"method": "r²SCAN", "program": "our DFT code", "energy_above_hull_meV_per_atom": 5, "magnetic_order": "ferromagnetic", "kind_of_order_is_decided_in_this_method": false}, "notes_on_the_results": {"notes": ["The basins leave out 6% of the cell, where the density is under 0.001 electrons per bohr³.", "The remaining notes are on the crystal's structure and ground state.", "The magnetic order is undecided, since the lowest states are too close to rank with confidence. The spins lie 7.4 Å or more apart and hardly couple, so they would be paramagnetic at all but the lowest temperatures."]}, "run_times": {"this_property": ["Our DFT code, r²SCAN single point with Bader charges (19 atoms, 128 k-points, spin-polarised): 56 s on 16 vCPUs (Intel Xeon)."]}}